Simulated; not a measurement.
{"formula": "Cs2LiCmCl6", "space_group": "Fm-3m", "property": "magnetic ordering temperature, exchange couplings and magnons", "method": {"name": "r²SCAN+rVV10 fit to collinear orders' energies, with a classical Monte Carlo", "program": "The DFT code and UppASD 6.0.2", "known_error": "Our tests had too few crystals with such spins to give its error."}, "notes": ["These values belong to the calculated collinear order, which may well not be the real one, and another order would have others.", "The couplings are from the energies of collinear orders, with the relaxed crystal held. 8 runs were made, in cells of up to 40 atoms. The k-meshes have 9 to 27 points.", "The Curie–Weiss temperature is much rougher than an ordering temperature, and can have the wrong sign where couplings compete.", "With the same couplings, quantum spins S would have mean-field and Curie–Weiss temperatures (S + 1)/S times as large as these classical ones.", "The remaining notes are on the crystal's structure and ground state.", "Nearly all the compounds of Cm from which the hull is built are copies of like elements' compounds, so a missing competing phase is likelier than usual.", "The gap of a halide in r²SCAN+rVV10 is typically 25 to 35% too narrow, by our tests.", "With spin–orbit coupling a gap in r²SCAN+rVV10 is usually too narrow, so it needn't be nearer the real one than the gap without.", "r²SCAN+rVV10 can choose the wrong magnetic order, or give one to a crystal that really has none."], "caution": "Some of these results are doubtful; see the notes after them.", "values": {"curie_temperature_K": null}, "structure": {"cell": {"a": 10.49}, "sites": [["Cs", "8c", 0.25, 0.25, 0.25], ["Li", "4a", 0, 0, 0], ["Cm", "4b", 0.5, 0.5, 0.5], ["Cl", "24e", 0.244, 0, 0]], "relaxed_in": "r²SCAN+rVV10", "starting_structure": "a guess, made by putting other elements into another crystal's structure, with its cell estimated from like compounds, by learned potentials and a fit to DFT's volumes"}, "ground_state": {"method": "r²SCAN+rVV10", "program": "dft", "energy_above_hull_meV_per_atom": 0, "magnetic_order": "ferromagnetic", "kind_of_order_is_decided_in_this_method": false}, "notes_on_the_results": {"notes": ["Because of the f moments of Cm, none of the figures below is given as a value.", "They are fitted to E = −Σ J e·e over pairs of unit vectors, so a positive J favours parallel spins. There is 1 coupling, out to 7.4 Å, which takes in those of longer bonds. The fit misses the energies by 0.00 meV per spin, where those energies span 0.18 meV per spin. The spins are Cm 7.0 μB, by the orders' net moments. Spin–orbit coupling is left out, and the functional describes the f moments of Cm badly, so what follows may be far from the truth. One of the orders lies 0.18 meV per spin below the calculated order.", "The chief couplings in meV, each with the first atom's number of such neighbours: Cm–Cm −0.02 (12 at 7.42 Å).", "All of one atom's couplings add up to: Cm −0.27 meV.", "Cooled in UppASD, the model ends in a spiral or canted state, 0.18 meV per spin below this order. In that state the Cm–Cm pairs at 7.42 Å that are parallel in this order have a mean cosine of −0.33.", "In a classical Monte Carlo (UppASD) the cooled state orders at 0.12 K, against 0.34 K in mean field. That state isn't the collinear order that was calculated. In one direction its order has next to no stiffness, since its layers or chains are hardly coupled or since couplings cancel, and a lone layer or chain of such spins never quite orders. So the Monte Carlo's figure is only an estimate: the temperature at which the order spreads across the finite sample that was simulated, or across one of its layers. Whether and where the real crystal orders would depend on its anisotropy and on quantum fluctuations, which are left out. The Curie–Weiss temperature is −1.0 K for these classical spins.", "The remaining notes are on the crystal's structure and ground state.", "The magnetic order is undecided, since the lowest states are too close to rank with confidence. The spins lie 7.4 Å or more apart and hardly couple, so they would be paramagnetic at all but the lowest temperatures."]}, "run_times": {"this_property": ["r²SCAN+rVV10 single point, 4 runs (20 atoms, spin-polarised): from 89 s (25 k-points) to 2.8 min (3×3×3 k-mesh) on 4 vCPUs (Intel Xeon), summing to 7.5 min.", "r²SCAN+rVV10 single point, 4 runs (40 atoms, spin-polarised): from 22 s (18 k-points) to 98 s (9 k-points) on 16 vCPUs, summing to 4.7 min.", "UppASD, classical Heisenberg Monte Carlo temperature scan with the model's ground state (1 spin and 6 couplings per cell, supercells of some thousands of spins): 28 s on 16 vCPUs (AMD EPYC).", "Together these used 1.9 vCPU-hours."]}}